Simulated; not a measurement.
{"material": "P2₁/m TaSe₃(10-1) on Fm-3m Rb₂TeCl₆(111)", "family": "metals on semiconductors and insulators", "design": {"substrate": "Rb2TeCl6", "film": "TaSe3", "fit": 1}, "method": "One abrupt interface between two stoichiometric slabs in vacuum, at 0 K, with the film strained to the substrate. Indices are on the axes of each space group's standard setting. Each crystal was relaxed beforehand in r²SCAN+rVV10 in VASP. The learned potential PET-MAD ranked its faces and endings, and with D3 chose the arrangement, and but for magnetic metals and some other magnets set the film's thinning and inner displacements and each slab's far face, which DFT holds as they are. r²SCAN+rVV10 in our DFT code (PAW, 480 eV, dipole correction) relaxed up to 6 Å on each side of the interface, and the same atoms of each slab alone, for up to three pairs of endings. The values are those of the pair with the highest work of separation less the cost of its two cuts, which is the potential's less what the bare slabs gain in DFT. Band edges are those of the unstrained bulk crystals in HSE06, plus any spin–orbit shift from r²SCAN in VASP, lined up by the atoms' potentials in each slab's middle, and followed to the interface along any field there.", "check_against_measurements": {"summary": "The barriers were compared with published measurements on 249 pairs, whatever face was measured and with a pair's two barriers related by its measured gap, and were 0.45 eV off for electrons and 0.53 for holes (root mean square), with the largest misses on wide gaps. Their differences between two substrates under one metal beat predicting none, though for electrons only narrowly without the gaps of over 5 eV, but those between two metals on one substrate didn't: they were 0.44 eV off against 0.38, though 70% of those measured at 0.2 eV or more had the right sign. The works were compared with those of 62 pairs, mostly from liquid drops on ceramics or glass and then raised by 28% (the median by which the solid metals' calculated surface energies exceed their liquids' measured surface tensions), and were 0.76 J/m² too high on average, most of all on nitrides, SiC and diamond, and their differences were worse than predicting none (1.04 against 0.54 J/m²). The dipole is unchecked. Where two metals' barriers were calculated to differ by 0.65 eV or more, the measured difference was typically a third of that, so a ranking of metals is the calculation's, and may not hold in real contacts. The 25 electron barriers that were calculated at 0.6 eV or less, with 1.5 eV or more for holes, were 0.5 eV too low on average. About a fifth of the library was added after this comparison: most of its magnets, ordered alloys and semimetals, every crystal of over 24 atoms, and those with Pr, Nd or a noble gas. Eleven electron barriers with those metals, seven of them Cr's, were then 0.77 eV off, or 0.43 without Cr on BN, which was 2.2 eV too low. Three more were stopped unfinished.", "properties": {"electron barrier": {"bar": "missed, with an error in a change of substrate of 0.63 eV, against a bar of 0.40 and 1.31 for predicting no change", "least_change_taken_as_resolved": "0.65 eV"}, "hole barrier": {"bar": "missed, with an error in a change of substrate of 0.80 eV, against a bar of 0.40 and 1.71 for predicting no change", "least_change_taken_as_resolved": "0.8 eV"}}, "failed": {"a barrier's change between two metals on one substrate": "an error of 0.44 eV, against a bar of 0.40 and 0.38 for predicting no change", "work of separation": "an error in a change of 1.04 J/m², against a bar of 0.45 and 0.54 for predicting no change"}}, "known_limit": "Against measurements of liquid metals on crystals with a gap, this method's works of separation did worse than predicting no change. They are those of ideal, clean faces, and can be many times the measured ones, above all on diamond, SiC and nitrides. Our DFT code often warns that a k-mesh, which is shifted off Γ, lacks the crystal's symmetry. For 107 bulk crystals with that warning, the HSE06 gaps were within 0.1 eV of VASP's. Its effect on the slabs is untested.", "warnings": ["Nothing tests how far the two crystals would react in time, or whether this interface could be grown. Other faces, endings or oxygen contents can give very different values."], "substrate": {"formula": "Rb2TeCl6", "space_group": "Fm-3m", "lattice_lengths_A": [10.144, 10.144, 10.144], "face": "(111)", "cells_in_the_ending": 1, "outer_planes_before_relaxing": "RbCl₃, Te at 1.5 Å, RbCl₃ at 2.9 Å", "on_the_relaxed_bare_face": "each element's outermost atom lies at a depth of 0.0 Å for Cl, 0.3 Å for Rb and 1.4 Å for Te", "hse06_gap_eV": 3.07, "r2scan_rvv10_gap_without_spin_orbit_coupling_eV": 2.66, "spin_orbit_coupling_included": true, "bare_ionisation_energy_eV": 6.5, "bare_electron_affinity_eV": 3.42}, "film": {"formula": "TaSe3", "space_group": "P2_1/m", "lattice_lengths_A": [9.876, 3.516, 10.539], "face": "(10-1)", "cells_in_the_ending": 1, "outer_planes_before_relaxing": "Se, Se at 0.4 Å, Se at 1.1 Å, Ta at 1.7 Å", "on_the_relaxed_bare_face": "each element's outermost atom lies at a depth of 0.0 Å for Se and 1.6 Å for Ta", "note": "The lattice lengths are the unstrained crystal's, and the bare levels the strained film's.", "bare_work_function_eV": 5.27}, "fit": "2 cells of TaSe₃(10-1) on 2 of Rb₂TeCl₆(111), with [010] along [10-1], in 89.1 Å² and 136 atoms; the film is strained by +2.0% and +1.8% in the plane and −1.4% along its normal", "values": {"electron_barrier_eV": 1.77, "hole_barrier_eV": 1.31, "work_of_separation_J_per_m2": 0.19, "shortest_distance_across_A": 3.45, "interface_dipole_eV": 0.08}, "standard_errors": {}, "definitions": {"electron_barrier_eV": "The substrate's conduction edge less the Fermi level.", "hole_barrier_eV": "The Fermi level less the substrate's valence edge.", "work_of_separation_J_per_m2": "The energy to part the interface into two relaxed slabs, with the film still strained.", "shortest_distance_across_A": "The shortest distance between an atom of the substrate and one of the film.", "interface_dipole_eV": "How far joining raises the film's levels against the substrate's, from where a common vacuum level puts them."}, "search": ["the learned potential PET-MAD, with D3's dispersion, relaxed 32 placings, and has a work of separation of 0.20 J/m² for this one", "Rb₂TeCl₆ ends, before relaxing and in one cell of its face, in RbCl₃, Te at 1.5 Å, RbCl₃ at 2.9 Å", "TaSe₃ ends, before relaxing and in one cell of its face, in Se, Se at 0.4 Å, Se at 1.1 Å, Ta at 1.7 Å"], "other_endings": [], "bonding": "shortest distance across 3.45 Å (Se–Cl, the film's atom first); contacts within 1.17 times their covalent radii and 0.7 Å of both atoms' shortest: Se–Rb 2.2 per nm² at 3.58–3.84 Å", "structure": {"cell_A": [[7.173, 0.0, 0.0], [0.0, 12.424, 0.0], [0.0, 0.0, 51.2]], "symbols": "Cl Cl Cl Rb Te Rb Cl Cl Cl Cl Cl Cl Rb Te Rb Cl Cl Cl Cl Cl Cl Rb Te Rb Cl Cl Cl Cl Cl Cl Rb Te Rb Cl Cl Cl Cl Cl Cl Rb Te Rb Cl Cl Cl Cl Cl Cl Rb Te Rb Cl Cl Cl Cl Cl Cl Rb Te Rb Cl Cl Cl Cl Cl Cl Rb Te Rb Cl Cl Cl Se Se Se Ta Se Se Ta Se Se Ta Se Se Ta Se Se Se Se Se Se Ta Se Se Ta Se Se Ta Se Se Ta Se Se Se Se Se Se Ta Se Se Ta Se Se Ta Se Se Ta Se Se Se Se Se Se Ta Se Se Ta Se Se Ta Se Se Ta Se Se Se", "substrate_atoms": 72, "positions_from_the_learned_potential_A": [[5.35, 1.06, 6.52], [3.59, 4.11, 6.51], [1.83, 1.06, 6.52], [0.0, 4.14, 6.79], [3.59, 6.21, 7.93], [3.59, 2.07, 9.5], [5.37, 5.18, 9.46], [0.0, 2.05, 9.46], [1.81, 5.18, 9.46], [1.79, 3.11, 12.4], [0.0, 6.21, 12.4], [5.38, 3.11, 12.4], [3.59, 6.21, 12.4], [3.59, 2.07, 13.87], [7.17, 4.14, 15.33], [5.38, 1.03, 15.33], [3.59, 4.14, 15.33], [1.79, 1.03, 15.33], [5.38, 5.18, 18.26], [0.0, 2.07, 18.26], [1.8, 5.18, 18.26], [3.59, 2.07, 18.26], [0.0, 4.14, 19.72], [3.59, 6.21, 21.19], [1.8, 3.1, 21.19], [3.59, 0.0, 21.19], [5.38, 3.1, 21.19], [5.46, 1.16, 24.04], [3.48, 4.22, 24.15], [1.84, 0.87, 24.13], [0.0, 4.21, 24.11], [7.11, 12.42, 25.58], [3.6, 2.19, 26.75], [5.39, 5.11, 27.11], [0.13, 2.18, 26.93], [1.77, 5.23, 27.21], [1.76, 7.27, 6.52], [0.0, 10.32, 6.51], [5.42, 7.28, 6.52], [3.59, 10.35, 6.79], [0.01, 0.0, 7.93], [0.0, 8.28, 9.5], [1.79, 11.4, 9.46], [3.59, 8.27, 9.46], [5.4, 11.4, 9.46], [5.38, 9.32, 12.4], [3.59, 12.42, 12.4], [1.8, 9.32, 12.4], [7.17, 12.42, 12.4], [0.0, 8.28, 13.87], [3.59, 10.35, 15.33], [1.8, 7.25, 15.33], [0.0, 10.36, 15.33], [5.38, 7.25, 15.33], [1.79, 11.39, 18.26], [3.59, 8.28, 18.26], [5.38, 11.39, 18.26], [0.0, 8.28, 18.26], [3.59, 10.35, 19.72], [7.17, 12.42, 21.19], [5.38, 9.32, 21.19], [0.0, 6.22, 21.19], [1.79, 9.32, 21.19], [1.77, 7.33, 24.28], [7.0, 10.38, 24.09], [5.35, 7.24, 24.19], [3.54, 10.3, 24.11], [3.57, 6.24, 25.75], [7.12, 8.19, 27.06], [1.59, 11.14, 27.04], [3.68, 8.32, 27.19], [5.09, 11.54, 26.89], [1.34, 2.39, 44.69], [1.34, 4.85, 44.26], [1.34, 7.54, 43.52], [6.72, 3.31, 42.99], [6.72, 0.58, 42.6], [1.34, 10.25, 42.51], [6.72, 8.41, 41.81], [6.72, 5.55, 41.42], [1.34, 2.84, 41.1], [1.34, 12.4, 40.7], [6.72, 10.56, 39.97], [1.34, 7.8, 39.92], [1.34, 5.08, 39.53], [6.72, 0.87, 39.0], [6.72, 3.56, 38.27], [6.72, 5.97, 37.82], [1.34, 9.2, 36.64], [1.34, 11.63, 36.19], [1.34, 1.88, 35.47], [6.72, 10.1, 34.94], [6.72, 7.38, 34.53], [1.34, 4.62, 34.49], [6.72, 2.78, 33.77], [6.72, 12.34, 33.38], [1.34, 9.64, 33.04], [1.34, 6.76, 32.65], [6.72, 4.92, 31.95], [1.34, 2.18, 31.87], [1.35, 11.87, 31.49], [6.72, 7.64, 30.93], [6.72, 10.38, 30.2], [6.72, 0.37, 29.81], [4.93, 2.39, 44.69], [4.93, 4.85, 44.26], [4.93, 7.54, 43.52], [3.14, 3.31, 42.99], [3.13, 0.58, 42.6], [4.93, 10.25, 42.51], [3.13, 8.41, 41.81], [3.14, 5.55, 41.42], [4.93, 2.84, 41.1], [4.93, 12.4, 40.7], [3.14, 10.56, 39.97], [4.93, 7.8, 39.92], [4.93, 5.08, 39.53], [3.14, 0.87, 39.0], [3.14, 3.56, 38.27], [3.14, 5.97, 37.82], [4.93, 9.2, 36.64], [4.93, 11.63, 36.19], [4.93, 1.88, 35.47], [3.14, 10.1, 34.94], [3.13, 7.38, 34.53], [4.93, 4.62, 34.49], [3.14, 2.78, 33.76], [3.14, 12.34, 33.38], [4.93, 9.63, 33.04], [4.93, 6.76, 32.64], [3.13, 4.92, 31.93], [4.93, 2.18, 31.86], [4.93, 11.87, 31.5], [3.13, 7.65, 30.93], [3.14, 10.34, 30.21], [3.14, 0.38, 29.82]], "relaxed_positions_A": [[5.35, 1.06, 6.52], [3.59, 4.11, 6.51], [1.83, 1.06, 6.52], [0.0, 4.14, 6.79], [3.59, 6.21, 7.93], [3.59, 2.07, 9.5], [5.37, 5.18, 9.46], [0.0, 2.05, 9.46], [1.81, 5.18, 9.46], [1.79, 3.11, 12.4], [0.0, 6.21, 12.4], [5.38, 3.11, 12.4], [3.59, 6.21, 12.4], [3.59, 2.07, 13.87], [7.17, 4.14, 15.33], [5.38, 1.03, 15.33], [3.59, 4.14, 15.33], [1.79, 1.03, 15.33], [5.38, 5.18, 18.26], [0.0, 2.07, 18.26], [1.8, 5.18, 18.26], [3.59, 2.07, 18.26], [0.0, 4.14, 19.72], [3.59, 6.21, 21.19], [1.8, 3.1, 21.19], [3.59, 0.0, 21.19], [5.38, 3.1, 21.19], [5.44, 1.15, 24.03], [3.49, 4.22, 24.15], [1.84, 0.9, 24.1], [-0.01, 4.21, 24.11], [7.12, 12.43, 25.56], [3.6, 2.18, 26.74], [5.39, 5.15, 27.1], [0.12, 2.18, 26.92], [1.77, 5.24, 27.2], [1.76, 7.27, 6.52], [0.0, 10.32, 6.51], [5.42, 7.28, 6.52], [3.59, 10.35, 6.79], [0.01, 0.0, 7.93], [0.0, 8.28, 9.5], [1.79, 11.4, 9.46], [3.59, 8.27, 9.46], [5.4, 11.4, 9.46], [5.38, 9.32, 12.4], [3.59, 12.42, 12.4], [1.8, 9.32, 12.4], [7.17, 12.42, 12.4], [0.0, 8.28, 13.87], [3.59, 10.35, 15.33], [1.8, 7.25, 15.33], [0.0, 10.36, 15.33], [5.38, 7.25, 15.33], [1.79, 11.39, 18.26], [3.59, 8.28, 18.26], [5.38, 11.39, 18.26], [0.0, 8.28, 18.26], [3.59, 10.35, 19.72], [7.17, 12.42, 21.19], [5.38, 9.32, 21.19], [0.0, 6.22, 21.19], [1.79, 9.32, 21.19], [1.77, 7.33, 24.26], [7.02, 10.39, 24.08], [5.36, 7.25, 24.19], [3.54, 10.31, 24.1], [3.57, 6.25, 25.73], [7.13, 8.22, 27.0], [1.63, 11.2, 27.01], [3.67, 8.33, 27.17], [5.14, 11.53, 26.9], [1.35, 2.38, 44.69], [1.35, 4.84, 44.26], [1.34, 7.52, 43.52], [6.73, 3.3, 42.99], [6.72, 0.57, 42.6], [1.35, 10.24, 42.51], [6.72, 8.4, 41.81], [6.73, 5.54, 41.42], [1.35, 2.83, 41.1], [1.35, 12.38, 40.7], [6.73, 10.55, 39.97], [1.35, 7.78, 39.92], [1.35, 5.07, 39.52], [6.73, 0.86, 38.99], [6.73, 3.55, 38.27], [6.73, 5.96, 37.82], [1.35, 9.19, 36.64], [1.35, 11.61, 36.19], [1.34, 1.87, 35.47], [6.73, 10.09, 34.94], [6.73, 7.37, 34.56], [1.35, 4.6, 34.48], [6.73, 2.77, 33.75], [6.73, 12.31, 33.35], [1.35, 9.62, 33.04], [1.35, 6.77, 32.67], [6.73, 4.94, 31.94], [1.35, 2.17, 31.84], [1.35, 11.85, 31.44], [6.73, 7.64, 30.91], [6.73, 10.3, 30.21], [6.73, 0.4, 29.82], [4.93, 2.38, 44.69], [4.93, 4.84, 44.26], [4.93, 7.52, 43.52], [3.14, 3.3, 42.99], [3.14, 0.57, 42.6], [4.93, 10.24, 42.51], [3.14, 8.4, 41.81], [3.14, 5.54, 41.42], [4.93, 2.83, 41.1], [4.93, 12.38, 40.7], [3.14, 10.55, 39.97], [4.93, 7.78, 39.92], [4.93, 5.07, 39.52], [3.14, 0.86, 38.99], [3.14, 3.55, 38.27], [3.14, 5.96, 37.82], [4.93, 9.19, 36.64], [4.93, 11.61, 36.19], [4.93, 1.87, 35.47], [3.14, 10.09, 34.94], [3.14, 7.37, 34.56], [4.93, 4.6, 34.48], [3.14, 2.77, 33.74], [3.14, 12.32, 33.35], [4.93, 9.62, 33.04], [4.93, 6.77, 32.67], [3.14, 4.94, 31.93], [4.93, 2.17, 31.84], [4.93, 11.84, 31.44], [3.14, 7.64, 30.92], [3.14, 10.27, 30.21], [3.14, 0.4, 29.82]], "largest_force_eV_per_A": 0.064}, "run_times": ["structure search with the learned potential PET-MAD and D3 (136 atoms): 177 s on 16 vCPUs (Intel Xeon).", "r²SCAN+rVV10 potentials and edges of a bulk crystal in our DFT code (9 atoms): 5 s on 16 vCPUs (AMD EPYC).", "HSE06 band edges of a bulk crystal in our DFT code (9 atoms): 7 s on 16 vCPUs (AMD EPYC).", "r²SCAN+rVV10 relaxation of a slab in our DFT code, 3 runs (64 to 136 atoms): 32 to 459 s each on 16 vCPUs (AMD EPYC, Intel Xeon).", "r²SCAN+rVV10 single point of a slab in our DFT code (136 atoms): 203 s on 60 vCPUs (AMD EPYC).", "r²SCAN+rVV10 single point of a slab in our DFT code, 2 runs (64 to 72 atoms): 99 to 125 s each on 16 vCPUs (AMD EPYC, Intel Xeon)."]}